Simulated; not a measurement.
{"formula": "Al3AsTe3", "space_group": "Cm", "property": "band gap", "method": {"name": "HSE06, without phonons or spin–orbit coupling, but for the values that name the coupling", "program": "dft", "known_error": "In our tests on 150 semiconductors to which it gave 1 to 4 eV, HSE06 missed the measured gap by 0.3 eV on average, and was up to about 1 eV too narrow in ionic ones."}, "notes": ["HSE06's band edges were sought on its k-mesh, at points where the ground state's bands lie at or near their edges, and where its own levels pointed to a narrower gap. So a place that symmetry doesn't fix is usually taken from those bands, and is only rough.", "The change that spin–orbit coupling makes to the gap is from HSE06 made self-consistent with it.", "In our tests on 16 gaps under 4 eV, HSE06 with the coupling was 0.2 eV narrower than measured on average, and it can be 1 eV narrower in an ionic crystal.", "Coordinates of k are in the reciprocal axes of the conventional cell."], "values": {"band_gap_eV": 1.2, "gap_type": "indirect", "valence_top_at": "near k = (0.76, 0, −0.1)", "conduction_bottom_at": "zone-boundary point k = (0.5, 0.5, −0.5)", "least_direct_gap_eV": 1.31, "least_direct_gap_at": "zone-boundary point k = (1, 0, 0)", "band_gap_with_spin_orbit_eV": 1.14, "least_direct_gap_with_spin_orbit_eV": 1.26}, "structure": {"cell": {"a": 13.712, "b": 4.106, "c": 7.215, "beta": 99.01}, "sites": [["Al", "2a", 0, 0, 0], ["Al", "2a", 0.2459, 0, 0.7811], ["Al", "2a", 0.4973, 0, 0.5325], ["As", "2a", 0.4299, 0, 0.8302], ["Te", "2a", 0.1869, 0, 0.0964], ["Te", "2a", 0.6904, 0, 0.554], ["Te", "2a", 0.9228, 0, 0.3243]], "relaxed_in": "r²SCAN+rVV10", "starting_structure": "a guess, made by putting other elements into a known structure and scaling its cell"}, "ground_state": {"method": "r²SCAN+rVV10", "program": "dft", "energy_above_hull_meV_per_atom": 23, "band_gap_eV": 0.85, "band_gap_with_spin_orbit_eV": 0.8, "magnetic_order": "none"}, "notes_on_the_results": {"notes": ["The remaining notes are on the crystal's structure and ground state.", "Another structure of this formula, one built by analogy in space group Pmn2_1, lies 7 meV per atom below the crystal."]}, "run_times": {"this_property": ["HSE06 single point with band energies, 2 runs (7 atoms): 14 s (16 k-points, bands at 1 k-point) and 33 s (80 k-points, bands at 4 k-points) on 16 vCPUs (AMD EPYC).", "HSE06+SOC single point with band energies (7 atoms, 16 k-points, bands at 1 k-point): 58 s on 16 vCPUs (AMD EPYC).", "Together these used 28 vCPU-minutes."]}}